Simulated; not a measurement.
{"property": "segregation of a dopant, solute or vacancy to a planar fault", "host": "InAs", "host_structure": "zinc-blende", "fault": "antiphase boundary on (1 1 0)", "guest": "Bi on a site of As, neutral", "series": ["Guests on sites of As at the antiphase boundary on (1 1 0) in zinc-blende InAs"], "definition": "A segregation energy is that of the cell with the guest at a site, less that with it at the reference, 7.6 Å from the fault's middle. A negative one means that the fault binds the guest. The two elements change places across the boundary, so that as built like atoms bond, as many of each. As the clean fault relaxed, its two sides moved 0.6 Å sideways from the ideal structure's. The record is for this charge alone, which needn't be the stable one.", "method": "r²SCAN, with plane waves and PAW, in a fixed periodic cell of 128 sites, in which the faults lie 17 Å apart and the guest 10.6 Å from its images. The learned potential PET-MAD, which knows no charge, relaxed 16 starts, with the guest or its neighbours pushed off each site. r²SCAN relaxed every atom, from each ideal site, shaken and without symmetry. The plane waves faded out smoothly about a cutoff of 390 eV, with Gaussian smearing of 0.01 eV, and energies are taken to zero width. The k-mesh was 2×2×1, shifted off Γ. The DFT code's search for lower electronic states ran on each final structure, and included magnetic ones. HSE06 and PBEsol repeated the main sites as single points on r²SCAN's structures, at 300 and 300 eV. The structures were scaled by 0.996 for PBEsol, which brings the pure host to that functional's own volume. There is no spin–orbit coupling, and no vibration or temperature. Neighbours are listed out to 3.23 Å, or to 1.22 times the nearest one's distance if that is more.", "known_errors": "No segregation energy has been checked against a measurement. Wider or longer cells moved ten guests' energies by 0.003 eV (3%) on average, and at most by 0.019. A search with about three times the starts, and harder shakes, changed one of 32 cases drawn at random by over 0.01 eV: an interstitial H, by 0.08. None of those guests had a lone pair.", "doubts": ["Some of these results are doubtful; see the notes after them."], "segregation_energy_on_the_site_nearest_the_fault's_middle_eV": {"r2SCAN": -0.272, "HSE06": -0.242, "PBEsol": -0.215}, "agreement": "The methods agree on the sign. They span 0.057, or 23% of their mean size.", "sites": [{"height_ang": -1.09, "segregation_energy_eV": {"r2SCAN": -0.272, "HSE06": -0.242, "PBEsol": -0.215}, "r2SCAN": {"without_the_guest": {"neighbours_ang": "1 As at 2.455, 2 In at 2.674, 1 In at 2.696", "bader_charge_e": -0.57}, "neighbours_ang": "1 As at 2.706, 2 In at 2.874, 1 In at 2.890", "move_off_the_site_ang": 0.07, "bader_charge_e": -0.19, "gap_on_a_mesh_that_misses_the_band_edges_eV": 1.3}}, {"height_ang": -3.3, "segregation_energy_eV": {"r2SCAN": 0.035, "HSE06": 0.037, "PBEsol": 0.029}, "r2SCAN": {"without_the_guest": {"neighbours_ang": "1 In at 2.636, 3 In at 2.642", "bader_charge_e": -0.85}, "neighbours_ang": "3 In at 2.834, 1 In at 2.839", "move_off_the_site_ang": 0.02, "bader_charge_e": -0.5, "gap_on_a_mesh_that_misses_the_band_edges_eV": 1.29}}, {"height_ang": -5.38, "segregation_energy_eV": {"r2SCAN": -0.042}, "r2SCAN": {"without_the_guest": {"neighbours_ang": "2 In at 2.645, 1 In at 2.651, 1 In at 2.658", "bader_charge_e": -0.84}, "neighbours_ang": "2 In at 2.836, 1 In at 2.846, 1 In at 2.851", "move_off_the_site_ang": 0.03, "bader_charge_e": -0.49, "gap_on_a_mesh_that_misses_the_band_edges_eV": 1.32}}, {"height_ang": -7.61, "role": "the reference", "stands_at_eV": 0.0, "r2SCAN": {"without_the_guest": {"neighbours_ang": "1 In at 2.640, 3 In at 2.647", "bader_charge_e": -0.84}, "neighbours_ang": "3 In at 2.835, 1 In at 2.841", "move_off_the_site_ang": 0.02, "bader_charge_e": -0.5, "gap_on_a_mesh_that_misses_the_band_edges_eV": 1.32}}], "relaxation_volume_at_the_reference_from_the_cell's_pressure_r2SCAN_ang3": 16.7, "clean_fault_r2SCAN": {"energy_mJ_per_m2": 436, "expansion_along_the_normal_ang": 0.04, "volume_for_each_site_ang3": 28.57}, "perfect_crystal_r2SCAN": {"space_group": "F-43m (216)", "unstrained_cell_to_which_the_indices_refer": {"a_ang": 6.109, "b_ang": 6.109, "c_ang": 6.109, "alpha": 90.0, "beta": 90.0, "gamma": 90.0}, "bulk_modulus_at_fixed_shape_and_sites_GPa": 57, "unstrained_gap_eV": 0.09}, "structures_r2SCAN": {"about": "The atoms are those nearest the guest, in Å from it, with z along the fault's normal.", "cell_ang": [[8.64, -6.109, 0.0], [8.64, 6.109, 0.0], [0.0, 0.0, 34.639]], "at_a_height_of_-1.09_ang": ["Bi 0.000 0.000 0.000", "As -0.001 1.255 2.397", "In -2.352 -1.649 0.085", "In 2.352 -1.649 0.085", "In -0.001 1.824 -2.242", "In 2.161 2.776 2.213", "In -2.163 2.776 2.214", "As 2.179 -2.921 -2.217", "As -2.181 -2.922 -2.217", "As -0.001 0.158 -4.304", "As 4.379 0.061 0.042", "As -4.379 0.061 0.042", "In 0.000 -0.455 4.429", "As 2.189 3.273 -2.204", "As -2.191 3.273 -2.204", "In 2.199 -3.389 2.210", "In -2.200 -3.389 2.210", "In -0.001 -4.411 -2.092"], "at_the_reference": ["Bi 0.000 0.000 0.000", "In -0.001 1.633 2.316", "In 2.305 -1.648 0.095", "In -2.305 -1.647 0.095", "In 0.000 1.634 -2.325", "As -2.184 3.092 -2.111", "As 2.183 3.092 -2.111", "As 2.187 -3.095 -2.110", "As -2.188 -3.096 -2.110", "As 4.358 -0.002 0.013", "As -4.359 -0.002 0.013", "As 0.000 0.017 4.388", "As -0.001 -0.005 -4.392", "As 2.187 3.094 2.286", "As -2.188 3.095 2.286", "As 2.186 -3.101 2.295", "As -2.187 -3.101 2.294"]}, "notes_on_the_results": {"doubts": ["The two farthest sites differ by 0.042 eV, or 15% of the largest energy near the fault, so the reference is that uncertain."]}, "run_times": ["r²SCAN relaxation of the perfect crystal, in the DFT code (2 atoms): 10 s on 8 vCPUs (AMD EPYC).", "a search of a boundary's structures on the learned potential PET-MAD (32 atoms): 30 s on 16 vCPUs (AMD EPYC).", "r²SCAN relaxation of a fault, with single points of it and of the perfect crystal, in the DFT code (32 atoms): 606 s on 16 vCPUs (AMD EPYC 9755).", "a search of a guest's sites and forms on the learned potential PET-MAD (128 atoms): 46 s on 16 vCPUs (Intel Xeon).", "r²SCAN runs of the wide cell without a guest, in the DFT code, 2 runs (128 atoms): 18 to 507 s each on 16 vCPUs (AMD EPYC, Intel Xeon).", "r²SCAN relaxation and single point of a guest at one site, in the DFT code, 4 runs (128 atoms): 246 to 327 s each on 16 vCPUs (AMD EPYC, Intel Xeon).", "HSE06 single points on r²SCAN's structures, in the DFT code (128 atoms): 1,649 s on 32 vCPUs (Intel Xeon).", "PBEsol search for the perfect crystal's volume, in the DFT code (2 atoms): 4 s on 8 vCPUs (AMD EPYC).", "PBEsol single points on r²SCAN's structures, in the DFT code, 3 runs (128 atoms): 146 to 247 s each on 16 vCPUs (AMD EPYC, Intel Xeon)."]}